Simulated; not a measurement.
{"property": "segregation of a dopant, solute or vacancy to a planar fault", "host": "Rh", "host_structure": "fcc", "fault": "coherent twin boundary on (1 1 1)", "guest": "interstitial B", "series": ["Interstitials at the coherent twin boundary on (1 1 1) in fcc Rh"], "definition": "A segregation energy is that of the cell with the guest at a site, less that with it at the reference, 7.7 Å from the fault's middle. A negative one means that the fault binds the guest.", "method": "r²SCAN, with plane waves and PAW, in a fixed periodic cell of 192 sites, in which the faults lie 18 Å apart and the guest 9.3 Å from its images. The learned potential PET-MAD, which knows no charge, relaxed 11 starts, in the empty spheres near the fault and far from it. r²SCAN relaxed every atom from 3 starts, among them the potential's lowest forms, keeping each start's symmetry. The plane waves faded out smoothly about a cutoff of 450 eV, with Gaussian smearing of 0.2 eV, and energies are taken to zero width. It was relaxed on 4×4×1 k-points, and its energy is on 7×7×2. The DFT code's search for lower electronic states ran on each final structure, on the coarser mesh, and included magnetic ones. PBEsol and RPBE repeated the main sites as single points on r²SCAN's structures, at 360 and 360 eV. The structures were scaled by 0.995 for PBEsol and 1.014 for RPBE, which brings the pure host to that functional's own volume. There is no spin–orbit coupling, and no vibration or temperature. Neighbours are listed out to 3.28 Å, or to 1.22 times the nearest one's distance if that is more.", "known_errors": "These segregation energies haven't been checked against measurements. Wider or longer cells, or denser k-meshes, moved the energies of ten substitutional solutes in nonmagnetic elemental metals by 0.005 eV (5%) on average, and at most by 0.02. Larger cells weren't tried in compounds. A search with three times the starts and no symmetry changed one of 13 cases drawn at random, none of them an interstitial, by over 0.01 eV. That was Ni in TiN, by 0.06, which can leave its site in several directions. A metal's expansion is an estimate, corrected by the finer mesh's stress and a guessed stiffness, and can differ by 0.05 Å from its relaxed structure's.", "segregation_energy_on_the_lowest_site_found_in_the_fault's_own_layers_eV": {"r2SCAN": 0.205, "PBEsol": 0.219, "RPBE": 0.196}, "agreement": "The methods agree on the sign. They span 0.023, or 11% of their mean size.", "lowest_site_near_the_fault": {"height_ang": -3.29, "segregation_energy_eV": {"r2SCAN": 0.032, "PBEsol": 0.027, "RPBE": 0.023}}, "sites": [{"height_ang": -1.16, "segregation_energy_eV": {"r2SCAN": 0.205, "PBEsol": 0.219, "RPBE": 0.196}, "r2SCAN": {"neighbours_ang": "3 Rh at 2.011, 3 Rh at 2.042, 1 Rh at 3.277", "bader_charge_e": 0.3, "segregation_on_the_coarser_mesh_eV": 0.206}}, {"height_ang": -3.29, "segregation_energy_eV": {"r2SCAN": 0.032, "PBEsol": 0.027, "RPBE": 0.023}, "r2SCAN": {"neighbours_ang": "6 Rh at 2.027", "bader_charge_e": 0.31, "segregation_on_the_coarser_mesh_eV": 0.028}}, {"height_ang": -7.68, "role": "the reference", "stands_at_eV": 0.0, "r2SCAN": {"neighbours_ang": "6 Rh at 2.028", "bader_charge_e": 0.31}}], "relaxation_volume_at_the_reference_from_the_cell's_pressure_r2SCAN_ang3": 8.8, "clean_fault_r2SCAN": {"energy_mJ_per_m2": 118, "expansion_along_the_normal_ang": 0.0, "volume_for_each_site_ang3": 13.73}, "perfect_crystal_r2SCAN": {"space_group": "Fm-3m (225)", "unstrained_cell_to_which_the_indices_refer": {"a_ang": 3.801, "b_ang": 3.801, "c_ang": 3.801, "alpha": 90.0, "beta": 90.0, "gamma": 90.0}, "bulk_modulus_at_fixed_shape_and_sites_GPa": 281}, "structures_r2SCAN": {"about": "The atoms are those nearest the guest, in Å from it, with z along the fault's normal.", "cell_ang": [[8.063, -4.655, 0.0], [0.0, 9.311, 0.0], [0.0, 0.0, 35.118]], "at_a_height_of_-1.16_ang": ["B 0.000 0.000 0.000", "Rh -1.440 -0.831 -1.131", "Rh 0.000 1.663 -1.131", "Rh 1.440 -0.831 -1.131", "Rh 1.411 0.814 1.231", "Rh 0.000 -1.629 1.231", "Rh -1.411 0.814 1.231", "Rh 0.000 0.000 -3.277", "Rh 2.709 1.564 -1.053", "Rh 0.000 -3.128 -1.053", "Rh -2.709 1.564 -1.053", "Rh -2.707 -1.563 1.176", "Rh 2.707 -1.563 1.176", "Rh 0.000 3.125 1.176", "Rh -1.350 -0.779 3.398", "Rh 0.000 1.558 3.398", "Rh 1.350 -0.779 3.398", "Rh 1.358 2.330 -3.260", "Rh 2.697 0.011 -3.260", "Rh -1.338 -2.341 -3.260", "Rh 1.338 -2.341 -3.260", "Rh -2.697 0.011 -3.260", "Rh -1.358 2.330 -3.260", "Rh -1.359 3.889 -1.043", "Rh 2.688 -3.121 -1.043", "Rh 1.347 -3.881 1.174", "Rh -2.688 3.108 1.174", "Rh 2.707 1.563 3.420", "Rh 0.000 -3.126 3.420", "Rh -2.707 1.563 3.420"], "at_the_reference": ["B 0.000 0.000 0.000", "Rh -1.429 0.825 -1.179", "Rh 1.429 0.825 -1.179", "Rh 0.000 -1.651 -1.179", "Rh 0.000 1.651 1.179", "Rh -1.430 -0.826 1.179", "Rh 1.430 -0.826 1.179", "Rh 0.000 3.128 -1.114", "Rh 2.709 1.564 1.114", "Rh -2.709 -1.564 -1.114", "Rh 0.000 -3.129 1.114", "Rh 2.709 -1.564 -1.114", "Rh -2.709 1.564 1.114", "Rh 0.000 0.000 -3.342", "Rh 0.000 0.000 3.344", "Rh 1.356 -3.885 -1.102", "Rh 2.687 -3.117 1.102", "Rh -2.687 3.117 -1.102", "Rh -1.356 3.885 1.102", "Rh 1.339 2.338 -3.323", "Rh -2.695 -0.010 -3.323", "Rh -1.356 -2.329 -3.323", "Rh 1.356 -2.329 -3.323", "Rh 2.695 -0.010 -3.323", "Rh -1.339 2.338 -3.323", "Rh 1.356 2.329 3.324", "Rh -2.694 0.010 3.324", "Rh -1.339 -2.338 3.324", "Rh 1.339 -2.338 3.324", "Rh 2.694 0.010 3.324"]}, "run_times": ["r²SCAN relaxation of the perfect crystal, in the DFT code (1 atoms): 13 s on 8 vCPUs (AMD EPYC).", "r²SCAN relaxation of a fault, with single points of it and of the perfect crystal, in the DFT code (16 atoms): 461 s on 16 vCPUs (AMD EPYC).", "a search of a guest's sites and forms on the learned potential PET-MAD (192 atoms): 122 s on 16 vCPUs (AMD EPYC).", "r²SCAN runs of the wide cell without a guest, in the DFT code, 2 runs (192 atoms): 89 to 958 s each on 16 vCPUs (AMD EPYC).", "r²SCAN relaxation and single point of a guest at one site, in the DFT code, 3 runs (193 atoms): 5,614 to 8,304 s each on 32 vCPUs (Intel Xeon).", "PBEsol search for the perfect crystal's volume, in the DFT code (1 atoms): 7 s on 8 vCPUs (AMD EPYC).", "PBEsol single points on r²SCAN's structures, in the DFT code, 3 runs (193 atoms): 1,727 to 3,995 s each on 16 vCPUs (Intel Xeon 6975P-C, Intel Xeon Platinum 8488C).", "RPBE search for the perfect crystal's volume, in the DFT code (1 atoms): 8 s on 8 vCPUs (AMD EPYC).", "RPBE single points on r²SCAN's structures, in the DFT code, 3 runs (193 atoms): 2,564 to 3,531 s each on 16 vCPUs (AMD EPYC 9755, Intel Xeon 6975P-C)."]}